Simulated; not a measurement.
{"formula": "LaPt4Al", "space_group": "Cmmm", "property": "Bader charges", "method": {"name": "r²SCAN, with Bader's analysis of the density", "program": "our DFT code", "known_error": "In our tests on over 100 crystals, our DFT code's and VASP's mean charges of an element differed by 0.01 e in the median, and by about 0.3 e at most, in perchlorates, where our DFT code's match a calculation with all the electrons."}, "notes": ["A Bader charge is not an oxidation state: in a salt it's usually smaller, and in an alloy it also counts how the atoms share the space.", "Our own script averages the atoms' charges, and gives any maximum of the density on a bond between two like atoms of a non-metal or metalloid to those atoms.", "Electrons between the atoms, as in an electride, count as an atom's unless the density has a maximum there.", "The values leave out spin–orbit coupling."], "values": {"mean_charges_e": {"La": 1.73, "Pt": -0.95, "Al": 2.07}, "mean_basin_volumes_Å3": {"La": 19.9, "Pt": 21.1, "Al": 5.9}}, "structure": {"cell": {"a": 5.646, "b": 8.858, "c": 4.396}, "sites": [["La", "2a", 0, 0, 0], ["Pt", "4f", 0.25, 0.25, 0.5], ["Pt", "4i", 0, 0.3391, 0], ["Al", "2c", 0.5, 0, 0.5]], "relaxed_in": "r²SCAN", "starting_structure": "a guess, made by putting other elements into another crystal's structure, and relaxing or resizing it with learned potentials"}, "ground_state": {"method": "r²SCAN", "program": "our DFT code", "energy_above_hull_meV_per_atom": 0, "magnetic_order": "none"}, "run_times": {"this_property": ["Our DFT code, r²SCAN single point with Bader charges (6 atoms, 768 k-points): 20 s on 4 vCPUs (AMD EPYC)."]}}